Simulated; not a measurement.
{"series": "Adsorption of water and the alcohols, ROH, on Si(100)-(2×1), with one OH and one H on each dimer, and every OH on the same side of the row, beyond DFT", "what_changes": "the group R", "about": "These values are gathered from the members' own records, and the series may have further members that aren't given here. A pair of members is compared in the methods that have both. The methods disagree on it if two put it in opposite orders, each by more than any stated margin, and it's otherwise too close to tell if one is within that margin. Signs are counted likewise. A percentage is null where the mean size is within the margin. Agreement between methods doesn't show that they're right.", "quantities": [{"quantity": "adsorption energy, in eV", "methods_and_checks": ["Plane-wave PAW DFT, with one adsorbate in a periodic slab's cell. A learned potential proposed the poses, r²SCAN+rVV10 relaxed the best, and the other functionals took its lowest structure, which they relaxed again on metals and left as it was elsewhere, so another form may be lower in them. Each value is for the lowest structure found in which the adsorbate stays whole, counted from the clean slab and the free adsorbate, and is negative for binding. A member that reacted in every start, or in effect in its lowest structure, is missing. Reactions weren't searched for and no barrier was calculated, so a member with no remark on a lower product may be only metastable too. Members can also differ in their cell, as each one's coverage shows, and unlike surfaces in their slab's thickness and in how fully they're ended. The methods beyond DFT are single points on r²SCAN+rVV10's structures. The RPA takes the whole slab and PBEsol's orbitals, and rSE adds renormalised single excitations. A CCSD(T)-corrected value is RPA+rSE's on the slab, or failing that r²SCAN+rVV10's, plus CCSD(T)'s difference from it on a capped cluster."], "members": [{"member": "H2O", "note": "0.8 per nm²; hydrogen-bonded; counted from a metastable form of the clean slab; in r²SCAN+rVV10 its class is unchecked against measurements; in CCSD(T) its class is unchecked against measurements", "CCSD(T)-corrected": -0.62, "RPA+rSE": -0.68, "RPA": -0.53, "r²SCAN+rVV10": -0.7, "rev-vdW-DF2": -0.66, "RPBE-D3": -0.58, "HSE06-D3": -0.66, "ωB97M-V": -0.63}, {"member": "MeOH", "note": "0.8 per nm²; hydrogen-bonded; counted from a metastable form of the clean slab; in r²SCAN+rVV10 its class is unchecked against measurements; in CCSD(T) its class is unchecked against measurements", "CCSD(T)-corrected": -0.7, "RPA+rSE": -0.77, "RPA": -0.61, "r²SCAN+rVV10": -0.76, "rev-vdW-DF2": -0.74, "RPBE-D3": -0.65, "HSE06-D3": -0.74, "ωB97M-V": -0.72}, {"member": "EtOH", "note": "0.8 per nm²; hydrogen-bonded; counted from a metastable form of the clean slab; in r²SCAN+rVV10 its class is unchecked against measurements; in CCSD(T) its class is unchecked against measurements", "CCSD(T)-corrected": -0.75, "RPA+rSE": -0.81, "RPA": -0.65, "r²SCAN+rVV10": -0.81, "rev-vdW-DF2": -0.79, "RPBE-D3": -0.7, "HSE06-D3": -0.8, "ωB97M-V": -0.77}], "agreement": {"margin": 0.05, "all methods": {"on_each_member's_sign": {"agree": 3, "disagree": 0}, "on_each_pair's_order": {"agree": 2, "disagree": 0, "too_close_to_tell": 1}}, "RPA+rSE against CCSD(T)-corrected": {"on_each_member's_sign": {"agree": 3, "disagree": 0}, "on_each_pair's_order": {"agree": 2, "disagree": 0, "too_close_to_tell": 1}, "mean_difference": -0.0633, "mean_absolute_difference_as_percent_of_the_mean_size": 9.2, "mean_absolute_difference_in_changes_between_members_as_percent_of_their_mean_size": 7.7}, "RPA against CCSD(T)-corrected": {"on_each_member's_sign": {"agree": 3, "disagree": 0}, "on_each_pair's_order": {"agree": 2, "disagree": 0, "too_close_to_tell": 1}, "mean_difference": 0.0933, "mean_absolute_difference_as_percent_of_the_mean_size": 13.5, "mean_absolute_difference_in_changes_between_members_as_percent_of_their_mean_size": 7.7}, "r²SCAN+rVV10 against CCSD(T)-corrected": {"on_each_member's_sign": {"agree": 3, "disagree": 0}, "on_each_pair's_order": {"agree": 2, "disagree": 0, "too_close_to_tell": 1}, "mean_difference": -0.0667, "mean_absolute_difference_as_percent_of_the_mean_size": 9.7, "mean_absolute_difference_in_changes_between_members_as_percent_of_their_mean_size": 15.4}, "rev-vdW-DF2 against CCSD(T)-corrected": {"on_each_member's_sign": {"agree": 3, "disagree": 0}, "on_each_pair's_order": {"agree": 2, "disagree": 0, "too_close_to_tell": 1}, "mean_difference": -0.04, "mean_absolute_difference_as_percent_of_the_mean_size": 5.8, "mean_absolute_difference_in_changes_between_members_as_percent_of_their_mean_size": 0.0}, "RPBE-D3 against CCSD(T)-corrected": {"on_each_member's_sign": {"agree": 3, "disagree": 0}, "on_each_pair's_order": {"agree": 2, "disagree": 0, "too_close_to_tell": 1}, "mean_difference": 0.0467, "mean_absolute_difference_as_percent_of_the_mean_size": 6.8, "mean_absolute_difference_in_changes_between_members_as_percent_of_their_mean_size": 7.7}, "HSE06-D3 against CCSD(T)-corrected": {"on_each_member's_sign": {"agree": 3, "disagree": 0}, "on_each_pair's_order": {"agree": 2, "disagree": 0, "too_close_to_tell": 1}, "mean_difference": -0.0433, "mean_absolute_difference_as_percent_of_the_mean_size": 6.3, "mean_absolute_difference_in_changes_between_members_as_percent_of_their_mean_size": 7.7}, "ωB97M-V against CCSD(T)-corrected": {"on_each_member's_sign": {"agree": 3, "disagree": 0}, "on_each_pair's_order": {"agree": 2, "disagree": 0, "too_close_to_tell": 1}, "mean_difference": -0.0167, "mean_absolute_difference_as_percent_of_the_mean_size": 2.4, "mean_absolute_difference_in_changes_between_members_as_percent_of_their_mean_size": 7.7}}}]}